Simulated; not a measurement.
{"formula": "VNiPt4", "space_group": "Cmmm", "property": "plasma frequency and Fermi velocity", "method": {"name": "r²SCAN", "program": "The DFT code and BoltzTraP2 26.3.1", "known_error": "In our tests on 28 metals, its plasma frequencies missed the measured ones by 13% in the median and were mostly too high, most of all in the magnets Fe and FeSn, at 1.7 and 2.6 times the measured."}, "notes": ["BoltzTraP2 interpolated the bands from 1017 irreducible k-points. The sums over the Fermi surface are at 300 K, without spin–orbit coupling. The plasma frequency is Drude's, unscreened. All electrons are taken to have one mean free path λ, which isn't calculated. Correlations that make electrons heavier are left out.", "These are the figures of the magnetic order that is given, and can change much with that order.", "The remaining notes are on the crystal's structure and ground state.", "r²SCAN can give a metal moments that are too large, or that the real one lacks, and can choose the wrong order."], "structure": {"cell": {"a": 3.854, "b": 11.361, "c": 3.867}, "sites": [["V", "2a", 0, 0, 0], ["Ni", "2c", 0.5, 0, 0.5], ["Pt", "4i", 0, 0.3481, 0], ["Pt", "4j", 0, 0.1571, 0.5]], "relaxed_in": "r²SCAN", "starting_structure": "a guess, made by putting other elements into another crystal's structure, and relaxing or resizing it with learned potentials"}, "values": {"plasma_frequency_eV": 4.31, "rms_fermi_velocity_1e5_m_per_s": 3.31, "resistivity_times_mean_free_path_1e-16_ohm_m2": 10.3, "lowest_plasma_frequency_eV": 3.14, "highest_plasma_frequency_eV": 4.97, "resistivity_times_mean_free_path_along_best_axis_1e-16_ohm_m2": 8.02, "resistivity_times_mean_free_path_along_worst_axis_1e-16_ohm_m2": 16.2, "spin_polarisation_of_current_percent": 0}, "ground_state": {"method": "r²SCAN", "program": "dft", "energy_above_hull_meV_per_atom": 0, "magnetic_order": "ferromagnetic"}, "notes_on_the_results": {"notes": ["The plasma frequency is 4.97 eV along c, 4.61 along a and 3.14 along b, with a root mean square of 4.31.", "The resistivity times λ is 8.02 × 10⁻¹⁶ Ω m² along c, 9.47 along a and 16.2 along b, with a harmonic mean of 10.3.", "The mean plasma frequency is 3.05 eV for the majority spin and 3.05 eV for the minority spin, which add in squares. In these sums the two spins have 0.27 and 0.65 states per eV and atom, with root-mean-square velocities of 4.30 and 2.79 × 10⁵ m/s. With one relaxation time, the current's spin polarisation is 0%."]}, "run_times": {"this_property": ["r²SCAN single point with band energies, 6 runs (6 atoms, 1,280 k-points, spin-polarised): from 20 s (bands at 509 k-points) to 22 s (bands at 320 k-points) on 16 vCPUs (AMD EPYC), summing to 2.1 min.", "BoltzTraP2, band interpolation and Boltzmann transport, 3 runs (6 atoms, 15 bands): from 9 s (156 irreducible k-points) to 12 s (1,017 irreducible k-points) on 4 vCPUs (AMD EPYC), summing to 32 s.", "Together these used 35 vCPU-minutes."]}}